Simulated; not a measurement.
{"material": "Pm-3m HoHg(110) on R-3m Bi₂Te₂S(0001)", "family": "metals on semiconductors and insulators", "design": {"substrate": "Bi2Te2S", "film": "HoHg", "fit": 1}, "method": "One abrupt interface between two stoichiometric slabs in vacuum, at 0 K, with the film strained to the substrate. Indices are on the axes of each space group's standard setting. Each crystal was relaxed beforehand in r²SCAN+rVV10 in VASP. The learned potential PET-MAD ranked its faces and endings, and with D3 chose the arrangement, and but for magnetic metals and some other magnets set the film's thinning and inner displacements and each slab's far face, which DFT holds as they are. r²SCAN+rVV10 in our DFT code (PAW, 480 eV, dipole correction) relaxed up to 6 Å on each side of the interface, and the same atoms of each slab alone, for up to three pairs of endings. The values are those of the pair with the highest work of separation less the cost of its two cuts, which is the potential's less what the bare slabs gain in DFT. Band edges are those of the unstrained bulk crystals in HSE06, plus any spin–orbit shift, lined up by the atoms' potentials in each slab's middle, and followed to the interface along any field there. The spin–orbit shifts of Bi₂Te₂S are HSE06's own, on that build. They're how far the whole zone's edges move, against the mean potential, when the coupling is turned on.", "check_against_measurements": {"summary": "The barriers were compared with published measurements on 249 pairs, whatever face was measured and with a pair's two barriers related by its measured gap, and were 0.45 eV off for electrons and 0.53 for holes (root mean square), with the largest misses on wide gaps. Their differences between two substrates under one metal beat predicting none, though for electrons only narrowly without the gaps of over 5 eV, but those between two metals on one substrate didn't: they were 0.44 eV off against 0.38, though 70% of those measured at 0.2 eV or more had the right sign. The works were compared with those of 62 pairs, mostly from liquid drops on ceramics or glass and then raised by 28% (the median by which the solid metals' calculated surface energies exceed their liquids' measured surface tensions), and were 0.76 J/m² too high on average, most of all on nitrides, SiC and diamond, and their differences were worse than predicting none (1.04 against 0.54 J/m²). The dipole is unchecked. Where two metals' barriers were calculated to differ by 0.65 eV or more, the measured difference was typically a third of that, so a ranking of metals is the calculation's, and may not hold in real contacts. The 25 electron barriers that were calculated at 0.6 eV or less, with 1.5 eV or more for holes, were 0.5 eV too low on average. About a fifth of the library was added after this comparison: most of its magnets, ordered alloys and semimetals, every crystal of over 24 atoms, and those with Pr, Nd or a noble gas. Eleven electron barriers with those metals, seven of them Cr's, were then 0.77 eV off, or 0.43 without Cr on BN, which was 2.2 eV too low. Three more were stopped unfinished.", "properties": {"electron barrier": {"bar": "missed, with an error in a change of substrate of 0.63 eV, against a bar of 0.40 and 1.31 for predicting no change", "least_change_taken_as_resolved": "0.65 eV"}, "hole barrier": {"bar": "missed, with an error in a change of substrate of 0.80 eV, against a bar of 0.40 and 1.71 for predicting no change", "least_change_taken_as_resolved": "0.8 eV"}}, "failed": {"a barrier's change between two metals on one substrate": "an error of 0.44 eV, against a bar of 0.40 and 0.38 for predicting no change", "work of separation": "an error in a change of 1.04 J/m², against a bar of 0.45 and 0.54 for predicting no change"}}, "known_limit": "Against measurements of liquid metals on crystals with a gap, this method's works of separation did worse than predicting no change. They are those of ideal, clean faces, and can be many times the measured ones, above all on diamond, SiC and nitrides. Where our DFT code holds a lanthanide's 4f shell in the core, it uses pslibrary's PAW files with an added f projector. That projector was set by agreement with VASP, so a repeat in VASP isn't wholly independent. Our DFT code often warns that a k-mesh, which is shifted off Γ, lacks the crystal's symmetry. For 107 bulk crystals with that warning, the HSE06 gaps were within 0.1 eV of VASP's. Its effect on the slabs is untested.", "warnings": ["The 4f electrons of Ho are held in the core, as for a trivalent atom, by pslibrary's PAW files with an added f projector that was set by agreement with VASP.", "Nothing tests how far the two crystals would react in time, or whether this interface could be grown. Other faces, endings or oxygen contents can give very different values."], "caution": "Some of these results are doubtful; see the notes after them.", "substrate": {"formula": "Bi2Te2S", "space_group": "R-3m", "lattice_lengths_A": [4.259, 4.259, 30.581], "face": "(0001)", "cells_in_the_ending": 1, "outer_planes_before_relaxing": "Te, Bi at 1.8 Å", "on_the_relaxed_bare_face": "each element's outermost atom lies at a depth of 0.0 Å for Te, 1.8 Å for Bi and 3.5 Å for S", "hse06_gap_eV": 0.14, "r2scan_rvv10_gap_without_spin_orbit_coupling_eV": 0.61, "spin_orbit_coupling_included": true, "bare_ionisation_energy_eV": 5.33, "bare_electron_affinity_eV": 5.2}, "film": {"formula": "HoHg", "space_group": "Pm-3m", "lattice_lengths_A": [3.66, 3.66, 3.66], "face": "(110)", "cells_in_the_ending": 1, "outer_planes_before_relaxing": "HoHg, HoHg at 2.6 Å", "on_the_relaxed_bare_face": "each element's outermost atom lies at a depth of 0.0 Å for Ho and 0.0 Å for Hg", "note": "The lattice lengths are the unstrained crystal's, and the bare levels the strained film's.", "bare_work_function_eV": 3.8}, "fit": "4 cells of HoHg(110) on 5 of Bi₂Te₂S(0001), with [001] along [10-10], in 78.6 Å² and 115 atoms; the film is strained by +2.9% and +0.8% in the plane and −1.1% along its normal", "values": {"electron_barrier_eV": null, "hole_barrier_eV": null, "work_of_separation_J_per_m2": 1.22, "shortest_distance_across_A": 2.8, "interface_dipole_eV": null}, "standard_errors": {"electron_barrier_eV": null, "hole_barrier_eV": null, "interface_dipole_eV": null}, "definitions": {"electron_barrier_eV": "The substrate's conduction edge less the Fermi level.", "hole_barrier_eV": "The Fermi level less the substrate's valence edge.", "work_of_separation_J_per_m2": "The energy to part the interface into two relaxed slabs, with the film still strained.", "shortest_distance_across_A": "The shortest distance between an atom of the substrate and one of the film.", "interface_dipole_eV": "How far joining raises the film's levels against the substrate's, from where a common vacuum level puts them.", "standard_errors": "Rough allowances for tied endings, a field in a slab, charge in r²SCAN's bands or a semimetal's gap on the k-mesh. They aren't statistical, and leave out the method's own error."}, "search": ["the learned potential PET-MAD, with D3's dispersion, relaxed 32 placings, and has a work of separation of 1.15 J/m² for this one", "Bi₂Te₂S ends, before relaxing and in one cell of its face, in Te, Bi at 1.8 Å", "HoHg ends, before relaxing and in one cell of its face, in HoHg, HoHg at 2.6 Å", "the potential has no spin, and was given Y in place of Ho"], "other_endings": [], "bonding": "shortest distance across 2.80 Å (Hg–Te, the film's atom first); contacts within 1.17 times their covalent radii and 0.7 Å of both atoms' shortest: Hg–Te 3.8 per nm² at 2.80–3.13 Å, Ho–Te 14.0 per nm² at 2.98–3.46 Å", "structure": {"cell_A": [[0.0, 7.377, 0.0], [-10.648, -3.689, 0.0], [0.0, 0.0, 53.76]], "symbols": "Te Bi S Bi Te Te Bi S Bi Te Te Bi S Bi Te Te Bi S Bi Te Te Bi S Bi Te Te Bi S Bi Te Te Bi S Bi Te Te Bi S Bi Te Te Bi S Bi Te Te Bi S Bi Te Te Bi S Bi Te Te Bi S Bi Te Te Bi S Bi Te Te Bi S Bi Te Te Bi S Bi Te Ho Hg Ho Hg Ho Hg Ho Hg Ho Hg Ho Hg Ho Hg Ho Hg Ho Hg Ho Hg Ho Hg Ho Hg Ho Hg Ho Hg Ho Hg Ho Hg Ho Hg Ho Hg Ho Hg Ho Hg", "substrate_atoms": 75, "positions_from_the_learned_potential_A": [[-6.38, 3.69, 6.65], [-6.38, 1.24, 8.43], [-8.51, 2.46, 10.17], [-6.39, 3.69, 11.89], [-6.39, 1.23, 13.67], [-8.52, 2.46, 16.85], [-8.52, 0.0, 18.63], [-6.39, 1.23, 20.36], [-8.52, 2.46, 22.09], [-8.52, 0.0, 23.86], [-6.39, 1.23, 27.04], [-8.52, 2.46, 28.82], [-8.47, 0.05, 30.67], [-6.38, 1.3, 32.27], [-8.52, 2.48, 34.13], [-2.12, 3.69, 6.65], [-2.12, 1.24, 8.43], [-4.25, 2.46, 10.17], [-2.13, 3.69, 11.89], [-2.13, 1.23, 13.67], [-4.26, 2.46, 16.85], [-4.26, 0.0, 18.63], [-2.13, 1.23, 20.36], [-4.26, 2.46, 22.09], [-4.26, 0.0, 23.86], [-2.13, 1.23, 27.04], [-4.26, 2.46, 28.82], [-4.3, -0.09, 30.62], [-2.13, 1.31, 32.13], [-4.07, 2.45, 34.21], [-4.25, 0.0, 6.65], [-4.25, 4.92, 8.43], [-6.38, -1.23, 10.17], [-4.26, -0.0, 11.89], [-4.26, 4.92, 13.67], [-6.39, -1.23, 16.85], [-6.39, 3.69, 18.63], [-4.26, 4.92, 20.36], [-6.39, -1.23, 22.09], [-6.39, 3.69, 23.86], [-4.26, 4.92, 27.04], [-6.39, -1.23, 28.82], [-6.35, 3.59, 30.61], [-4.3, 4.99, 32.27], [-6.6, -1.23, 34.2], [-8.51, 0.0, 6.65], [-8.51, -2.45, 8.43], [-10.64, -1.23, 10.17], [-8.52, -0.0, 11.89], [-8.52, -2.46, 13.67], [-0.0, 2.46, 16.85], [-10.65, -3.69, 18.63], [-8.52, -2.46, 20.36], [-0.0, 2.46, 22.09], [-10.65, -3.69, 23.86], [-8.52, -2.46, 27.04], [-10.65, -1.23, 28.82], [-0.01, 7.37, 30.51], [-8.52, -2.38, 32.1], [-10.63, -1.22, 33.92], [-10.64, -3.69, 6.65], [-10.64, 1.24, 8.43], [-2.12, 6.15, 10.17], [-0.0, 7.38, 11.89], [-10.65, 1.23, 13.67], [-2.13, 6.15, 16.85], [-2.13, 3.69, 18.63], [-0.0, 4.92, 20.36], [-2.13, 6.15, 22.09], [-2.13, 3.69, 23.86], [-0.0, 4.92, 27.04], [-2.13, 6.15, 28.82], [-2.2, 3.72, 30.67], [-0.02, 4.99, 32.2], [-2.16, 6.17, 34.15], [-8.07, 0.72, 47.06], [-5.42, -1.12, 47.11], [-5.41, 0.72, 44.5], [-8.07, -1.12, 44.5], [-8.07, 0.72, 41.89], [-5.41, -1.12, 41.89], [-5.41, 0.73, 39.36], [-8.03, -1.12, 39.22], [-8.03, 0.68, 36.58], [-5.27, -1.09, 36.97], [-2.75, 0.72, 47.06], [-0.09, 6.26, 47.11], [-0.09, 0.72, 44.5], [-2.75, 6.26, 44.5], [-2.75, 0.72, 41.89], [-0.09, 6.25, 41.89], [-0.08, 0.73, 39.31], [-2.7, 6.26, 39.27], [-2.74, 0.72, 36.58], [-0.07, 6.24, 36.89], [-8.07, 4.41, 47.06], [-5.42, 2.57, 47.11], [-5.41, 4.41, 44.5], [-8.07, 2.57, 44.5], [-8.07, 4.41, 41.89], [-5.41, 2.56, 41.89], [-5.42, 4.42, 39.35], [-8.11, 2.57, 39.25], [-8.07, 4.42, 36.55], [-5.53, 2.59, 36.96], [-2.75, 4.41, 47.06], [-0.09, 2.57, 47.11], [-0.09, 4.41, 44.5], [-2.75, 2.57, 44.5], [-2.75, 4.41, 41.89], [-0.09, 2.56, 41.89], [-0.09, 4.41, 39.32], [-2.81, 2.56, 39.24], [-2.78, 4.37, 36.59], [-0.09, 2.59, 36.93]], "relaxed_positions_A": [[-6.38, 3.69, 6.65], [-6.38, 1.24, 8.43], [-8.51, 2.46, 10.17], [-6.39, 3.69, 11.89], [-6.39, 1.23, 13.67], [-8.52, 2.46, 16.85], [-8.52, 0.0, 18.63], [-6.39, 1.23, 20.36], [-8.52, 2.46, 22.09], [-8.52, 0.0, 23.86], [-6.39, 1.23, 27.04], [-8.52, 2.46, 28.82], [-7.94, 0.15, 30.99], [-6.14, 1.53, 32.35], [-8.48, 2.59, 34.24], [-2.12, 3.69, 6.65], [-2.12, 1.24, 8.43], [-4.25, 2.46, 10.17], [-2.13, 3.69, 11.89], [-2.13, 1.23, 13.67], [-4.26, 2.46, 16.85], [-4.26, 0.0, 18.63], [-2.13, 1.23, 20.36], [-4.26, 2.46, 22.09], [-4.26, 0.0, 23.86], [-2.13, 1.23, 27.04], [-4.26, 2.46, 28.82], [-4.26, 0.06, 30.79], [-0.64, 1.44, 32.41], [-3.81, 2.64, 34.47], [-4.25, 0.0, 6.65], [-4.25, 4.92, 8.43], [-6.38, -1.23, 10.17], [-4.26, 0.0, 11.89], [-4.26, 4.92, 13.67], [-6.39, -1.23, 16.85], [-6.39, 3.69, 18.63], [-4.26, 4.92, 20.36], [-6.39, -1.23, 22.09], [-6.39, 3.69, 23.86], [-4.26, 4.92, 27.04], [-6.39, -1.23, 28.82], [-6.38, 3.65, 30.69], [-4.13, 5.33, 32.48], [-6.01, -0.68, 34.82], [-8.51, 0.0, 6.65], [-8.51, -2.45, 8.43], [-10.64, -1.23, 10.17], [-8.52, 0.0, 11.89], [-8.52, -2.46, 13.67], [0.0, 2.46, 16.85], [-10.65, -3.69, 18.63], [-8.52, -2.46, 20.36], [0.0, 2.46, 22.09], [-10.65, -3.69, 23.86], [-8.52, -2.46, 27.04], [-10.65, -1.23, 28.82], [-0.06, 7.37, 30.26], [-8.28, -2.22, 32.69], [-9.78, -0.77, 34.94], [-10.64, -3.69, 6.65], [-10.64, 1.24, 8.43], [-2.12, 6.15, 10.17], [0.0, 7.38, 11.89], [-10.65, 1.23, 13.67], [-2.13, 6.15, 16.85], [-2.13, 3.69, 18.63], [0.0, 4.92, 20.36], [-2.13, 6.15, 22.09], [-2.13, 3.69, 23.86], [0.0, 4.92, 27.04], [-2.13, 6.15, 28.82], [-2.7, 4.0, 30.75], [-0.08, 4.26, 31.46], [-1.89, 6.12, 34.41], [-8.1, 0.54, 47.21], [-5.45, -1.3, 47.25], [-5.44, 0.55, 44.64], [-8.1, -1.3, 44.65], [-8.1, 0.54, 42.03], [-5.44, -1.3, 42.03], [-5.47, 0.57, 39.51], [-8.17, -1.24, 39.21], [-7.93, 0.81, 36.72], [-5.32, -1.57, 37.38], [-2.78, 0.54, 47.21], [-0.12, 6.08, 47.25], [-0.12, 0.55, 44.64], [-2.78, 6.08, 44.65], [-2.78, 0.54, 42.03], [-0.12, 6.08, 42.03], [-0.12, 0.49, 39.59], [-2.75, 6.16, 39.35], [-3.22, 0.5, 36.46], [-0.06, 6.22, 37.13], [-8.1, 4.23, 47.21], [-5.45, 2.39, 47.25], [-5.44, 4.24, 44.64], [-8.1, 2.39, 44.65], [-8.1, 4.23, 42.03], [-5.44, 2.39, 42.03], [-5.53, 4.18, 39.64], [-8.2, 2.42, 39.48], [-8.11, 4.54, 36.53], [-5.44, 2.69, 37.14], [-2.78, 4.23, 47.21], [-0.12, 2.39, 47.25], [-0.12, 4.24, 44.64], [-2.78, 2.39, 44.65], [-2.78, 4.23, 42.03], [-0.12, 2.39, 42.03], [-0.12, 4.19, 39.44], [-2.92, 2.42, 39.34], [-2.61, 4.26, 36.7], [-0.5, 1.98, 37.21]], "largest_force_eV_per_A": 0.066}, "notes_on_the_results": {"warnings": ["Spin–orbit coupling may close or invert Bi₂Te₂S's gap, so its edges may be out by a few tenths of an eV.", "The Fermi level has reached r²SCAN's own conduction band, whose carriers hold it back, so the barriers are less sure. The edges are read just behind the relaxed atoms.", "The joined cell has rearranged, moving an atom of Bi in Bi₂Te₂S by 1.5 Å, and another search could end elsewhere.", "The comparison with measurements had no search of the whole zone, and took every spin–orbit shift from r²SCAN, so it doesn't test how the edges of Bi₂Te₂S are found here."], "why_null": "Values of electron_barrier_eV, hole_barrier_eV and interface_dipole_eV that aren't known to be sound are left out."}, "run_times": ["structure search with the learned potential PET-MAD and D3 (115 atoms): 132 s on 16 vCPUs (AMD EPYC).", "r²SCAN+rVV10 potentials and edges of a bulk crystal in our DFT code (5 atoms): 14 s on 16 vCPUs (AMD EPYC).", "HSE06 band edges of a bulk crystal in our DFT code (5 atoms): 16 s on 16 vCPUs (AMD EPYC).", "r²SCAN+rVV10 relaxation of a slab in our DFT code, 3 runs (40 to 115 atoms): 87 to 1,186 s each on 16 vCPUs (AMD EPYC, Intel Xeon).", "r²SCAN+rVV10 single point of a slab in our DFT code (115 atoms): 423 s on 60 vCPUs (AMD EPYC).", "r²SCAN+rVV10 single point of a slab in our DFT code, 2 runs (40 to 75 atoms): 94 to 383 s each on 16 vCPUs (Intel Xeon).", "HSE06 band edges of Bi₂Te₂S, at listed points and over the zone, in our DFT code (5 atoms): 21 s on 16 vCPUs (Intel Xeon).", "HSE06 band edges of Bi₂Te₂S over the zone, without and with spin–orbit coupling, each started from r²SCAN, in our DFT code (5 atoms): 418 s on 16 vCPUs (Intel Xeon)."]}